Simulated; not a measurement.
{"formula": "Ir2Cd3H12", "space_group": "P1", "property": "effective masses", "method": {"name": "r²SCAN without spin–orbit coupling or phonons, as the bare bands' conductivity masses, averaged over each edge's carriers at 300 K", "program": "The DFT code and BoltzTraP2 26.3.1", "known_error": "We have no test on the edges of a gap that may lie between d levels, whose masses depend strongly on the functional."}, "notes": ["A carrier's mass is the harmonic mean over directions.", "The distance to the next band is the least at one k-point, among the states within 0.1 eV of the edge.", "Coordinates of k are in the reciprocal axes of the conventional cell.", "The remaining notes are on the crystal's structure and ground state.", "The gap in r²SCAN is typically 20 to 30% too narrow, by our tests."], "structure": {"cell": {"a": 4.71, "b": 4.955, "c": 8.784, "alpha": 75.89, "beta": 88.63, "gamma": 60.55}, "sites": [["Ir", "1a", 0, 0, 0], ["Ir", "1a", 0.4747, 0.1172, 0.4865], ["Cd", "1a", 0.1528, 0.7753, 0.473], ["Cd", "1a", 0.3509, 0.3168, 0.1384], ["Cd", "1a", 0.5223, -0.0289, 0.8229], ["H", "1a", 0.0359, 0.2727, 0.8598], ["H", "1a", -0.013, 0.1935, 0.1326], ["H", "1a", 0.1352, 0.227, 0.3766], ["H", "1a", 0.1967, 0.3259, 0.594], ["H", "1a", 0.3937, 0.7603, 0.0652], ["H", "1a", 0.5137, 0.4083, 0.3671], ["H", "1a", 0.5273, 0.7763, 0.6124], ["H", "1a", 0.6145, 0.2887, 0.9332], ["H", "1a", 0.693, 0.8774, 0.3754], ["H", "1a", 0.7706, 0.0929, 0.5956], ["H", "1a", 0.8911, 0.787, 0.1381], ["H", "1a", 1.0322, 0.7889, 0.8725]], "relaxed_in": "r²SCAN", "starting_structure": "a guess, made by putting other elements into another crystal's structure, and relaxing or resizing it with learned potentials"}, "values": {"electron_mass_mₑ": 0.79, "electron_masses_by_direction_mₑ": {"at 30° from the normal to the ac plane": 0.34, "at 6° from [011]": 1.6, "at 16° from a": 4.8}, "electron_density_of_states_mass_mₑ": 1.5, "effective_density_of_conduction_states_at_300_K_per_cm3": 4.5e+19, "conduction_bottom_at": "zone-boundary point k = (0, 0.5, 0)", "distance_to_the_next_conduction_band_eV": 0.63, "hole_mass_mₑ": 0.71, "hole_masses_by_direction_mₑ": {"at 7° from a": 0.37, "at 10° from [1−1−1]": 0.81, "at 32° from the normal to the ac plane": 3.3}, "hole_density_of_states_mass_mₑ": 1.1, "effective_density_of_valence_states_at_300_K_per_cm3": 2.7e+19, "valence_top_at": "Γ", "distance_to_the_next_valence_band_eV": 0.33}, "ground_state": {"method": "r²SCAN", "program": "dft", "energy_above_hull_meV_per_atom": 0, "magnetic_order": "none"}, "run_times": {"this_property": ["r²SCAN single point with band energies, 5 runs (17 atoms, 60 k-points): from 8 s (bands at 320 k-points) to 16 s (bands at 271 k-points) on 16 vCPUs, summing to 64 s.", "BoltzTraP2, band interpolation and Boltzmann transport (17 atoms, 4 bands, 707 irreducible k-points): 18 s on 4 vCPUs (AMD EPYC).", "Together these used 18 vCPU-minutes."]}}